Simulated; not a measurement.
{"material": "Pmn2₁ AgCu₂PS₄(010) on P-3m1 GeSb₄Te₇(0001)", "family": "junctions of semiconductors and insulators", "design": {"substrate": "GeSb4Te7", "film": "AgCu2PS4", "fit": 1}, "method": "Our DFT code. r²SCAN+rVV10 with PAW at 480 eV and a dipole correction, on two stoichiometric slabs that meet at one interface, in vacuum. A metal's slab is about 12 Å thick, and another's about 18 to 22 Å, or less in the densest crystals. The learned potential PET-MAD, with D3, thins the strained film, relaxes each slab's far face, and searches the placings of a few stored endings. It moves a magnetic metal, and some other magnets, only as a whole, and those thin as a usual metal does. For up to three pairs of endings, DFT then relaxes up to 6 Å on each side of the interface, with the rest of the film rigid, and the same atoms of each slab alone. The values are those of the pair with the highest work of separation less the cost of its two cuts, which is the potential's less what the bare slabs gain in DFT. Band edges are the unstrained bulk crystals' in HSE06, plus spin–orbit shifts from r²SCAN in VASP where an element is as heavy as Cu (in a magnet, only with Se, Br, Te or I). They are lined up by the atoms' potentials in each slab's middle, and followed to the interface along any field there. Where a metal's carriers enter r²SCAN's own bands, they are read just behind the relaxed atoms. The crystals were relaxed once beforehand in VASP's r²SCAN+rVV10, and PET-MAD ranked their faces.", "check_against_measurements": {"summary": "The valence offsets were compared with published measurements on 103 pairs, whatever face was measured, and the conduction offsets on 40, many of them derived from measured gaps. They were 0.91 and 0.93 eV off (root mean square). Half of the valence offsets were within 0.38 eV, but 19 missed by over 1 eV, and the worst by 3.9 eV. Sorted afterwards, those with a face that is said to be made neutral by a partly filled plane, or with a warning of a field, did no better than predicting no change, and those with a gap of over 6 eV were about 1.2 eV off. The work and the dipole are unchecked. About a fifth of the library was added after this comparison: most of its magnets, ordered alloys and semimetals, every crystal of over 24 atoms, and those with Pr, Nd or a noble gas.", "properties": {"valence offset": {"bar": "missed, with a mean error in a change of 0.92 eV, against a bar of 0.35 and 1.76 for predicting no change", "least_change_taken_as_resolved": "0.95 eV"}, "conduction offset": {"bar": "missed, with a mean error in a change of 0.70 eV, against a bar of 0.35 and 1.42 for predicting no change", "least_change_taken_as_resolved": "0.95 eV"}}}, "no_result": "The band edges of bulk GeSb₄Te₇ couldn't be calculated, so no DFT was run on the interface. The electrons did not reach self-consistency.", "run_times": ["structure search with the learned potential PET-MAD and D3 (168 atoms): 269 s on 16 vCPUs (AMD EPYC).", "r²SCAN+rVV10 potentials and edges of a bulk crystal in our DFT code, 2 runs (12 to 16 atoms): 9 to 17 s each on 16 vCPUs (AMD EPYC).", "HSE06 band edges of a bulk crystal in our DFT code, 2 runs (12 to 16 atoms): 15 to 36 s each on 16 vCPUs (AMD EPYC)."]}